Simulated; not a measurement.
{"series": "The Σ3 (111)[1-10] symmetric tilt boundary in diamond crystals", "what_changes": "the crystal", "about": "These values are gathered from the members' own records, and the series may have further members that aren't given here. A pair of members is compared in the methods that have both. The methods disagree on it if two put it in opposite orders, each by more than any stated margin, and it's otherwise too close to tell if one is within that margin. Signs are counted likewise. A percentage is null where the mean size is within the margin. Agreement between methods doesn't show that they're right.", "quantities": [{"quantity": "the boundary's energy, in J/m²", "methods_and_checks": [{"for": ["C"], "about": "DFT at 0 K in the DFT code, on the lowest form that a search with potentials found, but for any that was set aside. r²SCAN relaxed it, and HSE06 and PBEsol are single points, scaled to their own bulk volumes. The parted faces keep the boundary's repeat, with no larger reconstruction, and may keep part of the boundary. A larger repeat or a further search may find a weaker cut. Our energies of semiconductors' boundaries have no lab check, as we found no usable measurement in Si or Ge."}, {"for": ["Ge", "Si"], "about": "DFT at 0 K in the DFT code, on the lowest form that a search with potentials found, but for any that was set aside. r²SCAN relaxed it, and HSE06 and PBEsol are single points, scaled to their own bulk volumes. The parted faces keep the boundary's repeat, or a small multiple of it, with no larger reconstruction, and may keep part of the boundary. A larger repeat or a further search may find a weaker cut. Our energies of semiconductors' boundaries have no lab check, as we found no usable measurement in Si or Ge."}], "members": [{"member": "C", "note": "In its relaxed cleaved cell, one layer has come away from a face as a graphene sheet, and the work of separation includes that change. On average its cut runs about 2 Å to one side of the boundary's plane, so one face may keep most or all of the boundary.", "r²SCAN": 0.123, "HSE06": 0.121, "PBEsol": 0.098}, {"member": "Ge", "note": "On average its cut runs about 3 Å to one side of the boundary's plane, so one face may keep most or all of the boundary.", "r²SCAN": 0.034, "HSE06": 0.036, "PBEsol": 0.029}, {"member": "Si", "r²SCAN": 0.018, "HSE06": 0.025, "PBEsol": 0.006}], "agreement": {"margin": 0.02, "all methods": {"on_each_member's_sign": {"agree": 2, "disagree": 0, "too_close_to_tell": 1}, "on_each_pair's_order": {"agree": 2, "disagree": 0, "too_close_to_tell": 1}}, "HSE06 against r²SCAN": {"on_each_member's_sign": {"agree": 2, "disagree": 0, "too_close_to_tell": 1}, "on_each_pair's_order": {"agree": 2, "disagree": 0, "too_close_to_tell": 1}, "mean_difference": 0.00233, "mean_absolute_difference_as_percent_of_the_mean_size": 6.3, "mean_absolute_difference_in_changes_between_members_as_percent_of_their_mean_size": 8.6}, "PBEsol against r²SCAN": {"on_each_member's_sign": {"agree": 2, "disagree": 0, "too_close_to_tell": 1}, "on_each_pair's_order": {"agree": 2, "disagree": 0, "too_close_to_tell": 1}, "mean_difference": -0.014, "mean_absolute_difference_as_percent_of_the_mean_size": 24.0, "mean_absolute_difference_in_changes_between_members_as_percent_of_their_mean_size": 19.0}}}, {"quantity": "the work of separation, in J/m²", "methods_and_checks": [{"for": ["C"], "about": "DFT at 0 K in the DFT code, on the lowest form that a search with potentials found, but for any that was set aside. r²SCAN relaxed it, and HSE06 and PBEsol are single points, scaled to their own bulk volumes. The parted faces keep the boundary's repeat, with no larger reconstruction, and may keep part of the boundary. A larger repeat or a further search may find a weaker cut. Our energies of semiconductors' boundaries have no lab check, as we found no usable measurement in Si or Ge."}, {"for": ["Ge", "Si"], "about": "DFT at 0 K in the DFT code, on the lowest form that a search with potentials found, but for any that was set aside. r²SCAN relaxed it, and HSE06 and PBEsol are single points, scaled to their own bulk volumes. The parted faces keep the boundary's repeat, or a small multiple of it, with no larger reconstruction, and may keep part of the boundary. A larger repeat or a further search may find a weaker cut. Our energies of semiconductors' boundaries have no lab check, as we found no usable measurement in Si or Ge."}], "members": [{"member": "C", "note": "In its relaxed cleaved cell, one layer has come away from a face as a graphene sheet, and the work of separation includes that change. On average its cut runs about 2 Å to one side of the boundary's plane, so one face may keep most or all of the boundary.", "r²SCAN": 9.34, "HSE06": 10.58, "PBEsol": 11.2}, {"member": "Ge", "note": "On average its cut runs about 3 Å to one side of the boundary's plane, so one face may keep most or all of the boundary.", "r²SCAN": 2.27, "HSE06": 2.16, "PBEsol": 2.06}, {"member": "Si", "r²SCAN": 2.9, "HSE06": 2.92, "PBEsol": 2.72}], "agreement": {"margin": 0.04, "all methods": {"on_each_member's_sign": {"agree": 3, "disagree": 0}, "on_each_pair's_order": {"agree": 3, "disagree": 0}}, "HSE06 against r²SCAN": {"on_each_member's_sign": {"agree": 3, "disagree": 0}, "on_each_pair's_order": {"agree": 3, "disagree": 0}, "mean_difference": 0.383, "mean_absolute_difference_as_percent_of_the_mean_size": 9.4, "mean_absolute_difference_in_changes_between_members_as_percent_of_their_mean_size": 19.1}, "PBEsol against r²SCAN": {"on_each_member's_sign": {"agree": 3, "disagree": 0}, "on_each_pair's_order": {"agree": 3, "disagree": 0}, "mean_difference": 0.49, "mean_absolute_difference_as_percent_of_the_mean_size": 15.5, "mean_absolute_difference_in_changes_between_members_as_percent_of_their_mean_size": 29.3}}}, {"quantity": "the excess volume, in Å³/Å²", "methods_and_checks": [{"for": ["C"], "about": "DFT at 0 K in the DFT code, on the lowest form that a search with potentials found, but for any that was set aside. r²SCAN relaxed it, and HSE06 and PBEsol are single points, scaled to their own bulk volumes. The parted faces keep the boundary's repeat, with no larger reconstruction, and may keep part of the boundary. A larger repeat or a further search may find a weaker cut. Our energies of semiconductors' boundaries have no lab check, as we found no usable measurement in Si or Ge."}, {"for": ["Ge", "Si"], "about": "DFT at 0 K in the DFT code, on the lowest form that a search with potentials found, but for any that was set aside. r²SCAN relaxed it, and HSE06 and PBEsol are single points, scaled to their own bulk volumes. The parted faces keep the boundary's repeat, or a small multiple of it, with no larger reconstruction, and may keep part of the boundary. A larger repeat or a further search may find a weaker cut. Our energies of semiconductors' boundaries have no lab check, as we found no usable measurement in Si or Ge."}], "members": [{"member": "C", "note": "In its relaxed cleaved cell, one layer has come away from a face as a graphene sheet, and the work of separation includes that change. On average its cut runs about 2 Å to one side of the boundary's plane, so one face may keep most or all of the boundary.", "r²SCAN": 0.03}, {"member": "Ge", "note": "On average its cut runs about 3 Å to one side of the boundary's plane, so one face may keep most or all of the boundary.", "r²SCAN": 0.01}, {"member": "Si", "r²SCAN": 0.02}]}]}